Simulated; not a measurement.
{"material": "P6₃/mmc CaIn₂P₂(0001) on C2/m As₂Te₃(001)", "family": "junctions of semiconductors and insulators", "design": {"substrate": "As2Te3", "film": "CaIn2P2", "fit": 1}, "method": "One abrupt interface between two stoichiometric slabs in vacuum, at 0 K, with the film strained to the substrate. Indices are on the axes of each space group's standard setting. Each crystal was relaxed beforehand in r²SCAN+rVV10 in VASP. The learned potential PET-MAD ranked its faces and endings, and with D3 chose the arrangement, and but for magnetic metals and some other magnets set the film's thinning and inner displacements and each slab's far face, which DFT holds as they are. r²SCAN+rVV10 in our DFT code (PAW, 480 eV, dipole correction) relaxed up to 6 Å on each side of the interface, and the same atoms of each slab alone, for up to three pairs of endings. The values are those of the pair with the highest work of separation less the cost of its two cuts, which is the potential's less what the bare slabs gain in DFT. Band edges are those of the unstrained bulk crystals in HSE06, plus any spin–orbit shift from r²SCAN in VASP, lined up by the atoms' potentials in each slab's middle, and followed to the interface along any field there.", "check_against_measurements": {"summary": "The valence offsets were compared with published measurements on 103 pairs, whatever face was measured, and the conduction offsets on 40, many of them derived from measured gaps. They were 0.91 and 0.93 eV off (root mean square). Half of the valence offsets were within 0.38 eV, but 19 missed by over 1 eV, and the worst by 3.9 eV. Sorted afterwards, those with a face that is said to be made neutral by a partly filled plane, or with a warning of a field, did no better than predicting no change, and those with a gap of over 6 eV were about 1.2 eV off. The work and the dipole are unchecked. About a fifth of the library was added after this comparison: most of its magnets, ordered alloys and semimetals, every crystal of over 24 atoms, and those with Pr, Nd or a noble gas.", "properties": {"valence offset": {"bar": "missed, with a mean error in a change of 0.92 eV, against a bar of 0.35 and 1.76 for predicting no change", "least_change_taken_as_resolved": "0.95 eV"}, "conduction offset": {"bar": "missed, with a mean error in a change of 0.70 eV, against a bar of 0.35 and 1.42 for predicting no change", "least_change_taken_as_resolved": "0.95 eV"}}}, "known_limit": "Our DFT code often warns that a k-mesh, which is shifted off Γ, lacks the crystal's symmetry. For 107 bulk crystals with that warning, the HSE06 gaps were within 0.1 eV of VASP's. Its effect on the slabs is untested.", "warnings": ["Spin–orbit coupling may close or invert As₂Te₃'s gap, which these edges don't allow for, so they may be out by a few tenths of an eV.", "Nothing tests how far the two crystals would react in time, or whether this interface could be grown. Other faces, endings or oxygen contents can give very different values."], "caution": "Some of these results are doubtful; see the notes after them.", "substrate": {"formula": "As2Te3", "space_group": "C2/m", "lattice_lengths_A": [14.653, 4.022, 10.022], "face": "(001)", "cells_in_the_ending": 1, "outer_planes_before_relaxing": "As, Te at 1.0 Å, Te at 1.5 Å, As at 3.0 Å", "on_the_relaxed_bare_face": "each element's outermost atom lies at a depth of 0.0 Å for As and 0.8 Å for Te", "hse06_gap_eV": 0.67, "r2scan_rvv10_gap_without_spin_orbit_coupling_eV": 0.57, "spin_orbit_coupling_included": true, "bare_ionisation_energy_eV": 4.89, "bare_electron_affinity_eV": 4.22}, "film": {"formula": "CaIn2P2", "space_group": "P6_3/mmc", "lattice_lengths_A": [4.036, 4.036, 17.422], "face": "(0001)", "cells_in_the_ending": 1, "outer_planes_before_relaxing": "In, P at 1.2 Å, Ca at 3.0 Å", "on_the_relaxed_bare_face": "each element's outermost atom lies at a depth of 0.0 Å for In, 1.6 Å for P and 3.5 Å for Ca", "note": "The lattice lengths are the unstrained crystal's, and the bare levels the strained film's.", "hse06_gap_eV": 1.14, "r2scan_rvv10_gap_without_spin_orbit_coupling_eV": 0.86, "spin_orbit_coupling_included": true, "bare_ionisation_energy_eV": 4.55, "bare_electron_affinity_eV": 3.41}, "fit": "4 cells of CaIn₂P₂(0001) on 2 of As₂Te₃(001), with [11-20] along [010], in 58.9 Å² and 120 atoms; the film is strained by +4.8% and −0.4% in the plane and −1.2% along its normal", "values": {"valence_offset_eV": 0.17, "conduction_offset_eV": 0.65, "work_of_separation_J_per_m2": 0.96, "shortest_distance_across_A": 2.63, "interface_dipole_eV": -0.17, "alignment": "staggered (type II), with the lower conduction edge in As₂Te₃ and the higher valence edge in CaIn₂P₂"}, "standard_errors": {}, "definitions": {"valence_offset_eV": "The film's valence edge less the substrate's.", "conduction_offset_eV": "The film's conduction edge less the substrate's.", "work_of_separation_J_per_m2": "The energy to part the interface into two relaxed slabs, with the film still strained.", "shortest_distance_across_A": "The shortest distance between an atom of the substrate and one of the film.", "interface_dipole_eV": "How far joining raises the film's levels against the substrate's, from where a common vacuum level puts them."}, "search": ["the learned potential PET-MAD, with D3's dispersion, relaxed 32 placings, and has a work of separation of 1.00 J/m² for this one", "As₂Te₃ ends, before relaxing and in one cell of its face, in As, Te at 1.0 Å, Te at 1.5 Å, As at 3.0 Å", "CaIn₂P₂ ends, before relaxing and in one cell of its face, in In, P at 1.2 Å, Ca at 3.0 Å"], "other_endings": [], "bonding": "shortest distance across 2.63 Å (In–As, the film's atom first); contacts within 1.17 times their covalent radii and 0.7 Å of both atoms' shortest: In–As 3.4 per nm² at 2.63–2.66 Å, In–Te 6.8 per nm² at 2.88–3.21 Å", "structure": {"cell_A": [[4.022, 0.0, 0.0], [0.0, 14.653, 0.0], [0.0, 0.0, 67.2]], "symbols": "As Te Te As Te Te As Te Te As As Te Te As Te Te As Te Te As As Te Te As Te Te As Te Te As As Te Te As Te Te As Te Te As As Te Te As Te Te As Te Te As As Te Te As Te Te As Te Te As In P Ca P In In P Ca P In In P Ca P In In P Ca P In In P Ca P In In P Ca P In In P Ca P In In P Ca P In In P Ca P In In P Ca P In In P Ca P In In P Ca P In", "substrate_atoms": 60, "positions_from_the_learned_potential_A": [[2.03, 6.98, 6.86], [0.0, 2.1, 7.71], [0.01, 5.91, 8.3], [2.01, 1.3, 9.68], [2.01, 3.81, 10.77], [4.02, 0.3, 11.43], [4.02, 2.82, 12.53], [4.02, 5.44, 13.99], [2.01, 1.92, 14.46], [2.01, 4.35, 15.48], [4.02, 0.54, 16.74], [4.02, 2.98, 17.76], [0.0, 6.78, 18.24], [2.01, 2.07, 19.7], [2.01, 4.61, 20.78], [4.02, 1.1, 21.43], [4.02, 3.63, 22.52], [4.02, 6.25, 23.98], [2.01, 2.73, 24.45], [2.01, 5.16, 25.47], [4.02, 1.35, 26.73], [4.02, 3.79, 27.75], [2.01, 0.26, 28.23], [2.01, 2.88, 29.69], [2.09, 5.27, 31.09], [0.03, 1.84, 31.37], [3.98, 4.13, 32.73], [4.02, 8.04, 34.59], [2.14, 3.1, 34.92], [2.02, 6.23, 34.74], [0.01, 14.3, 6.86], [2.01, 9.43, 7.71], [2.02, 13.23, 8.3], [4.02, 8.63, 9.68], [0.0, 11.13, 10.77], [2.01, 7.62, 11.43], [2.01, 10.15, 12.53], [2.01, 12.77, 13.99], [4.02, 9.25, 14.46], [0.0, 11.68, 15.48], [2.01, 7.87, 16.74], [2.01, 10.3, 17.76], [2.01, 14.11, 18.24], [0.0, 9.4, 19.7], [4.02, 11.93, 20.78], [2.01, 8.43, 21.43], [2.01, 10.96, 22.52], [2.01, 13.58, 23.98], [4.02, 10.06, 24.45], [0.0, 12.49, 25.47], [2.01, 8.68, 26.73], [2.01, 11.11, 27.75], [0.0, 7.59, 28.23], [0.0, 10.21, 29.69], [3.96, 12.77, 30.71], [1.99, 9.22, 31.37], [1.92, 11.98, 32.47], [1.95, 14.61, 33.41], [3.9, 11.38, 34.64], [3.56, 13.88, 35.31], [1.97, 8.56, 60.34], [3.99, 9.82, 59.12], [3.99, 7.38, 57.41], [1.98, 8.62, 55.63], [3.99, 9.86, 54.48], [3.99, 9.87, 51.7], [1.98, 8.63, 50.55], [3.99, 7.4, 48.79], [3.99, 9.85, 47.02], [1.98, 8.6, 45.88], [1.98, 8.59, 43.1], [3.99, 9.84, 41.95], [3.99, 7.4, 40.19], [1.98, 8.66, 38.34], [3.99, 9.86, 37.18], [3.98, 12.22, 60.34], [1.98, 13.48, 59.12], [1.98, 11.05, 57.41], [3.99, 12.28, 55.63], [1.98, 13.53, 54.48], [1.98, 13.54, 51.7], [3.99, 12.29, 50.55], [1.98, 11.07, 48.79], [1.98, 13.51, 47.02], [3.99, 12.27, 45.88], [3.99, 12.26, 43.1], [1.98, 13.5, 41.95], [1.98, 11.06, 40.23], [4.0, 12.24, 38.51], [1.92, 13.52, 37.39], [1.97, 1.23, 60.34], [3.99, 2.49, 59.12], [3.99, 0.06, 57.41], [1.98, 1.29, 55.63], [3.99, 2.54, 54.48], [3.99, 2.55, 51.7], [1.98, 1.3, 50.55], [3.99, 0.08, 48.79], [3.99, 2.52, 47.02], [1.98, 1.28, 45.88], [1.98, 1.27, 43.1], [3.99, 2.51, 41.95], [3.98, 0.09, 40.17], [1.95, 1.34, 38.39], [3.99, 2.6, 37.11], [3.98, 4.9, 60.34], [1.98, 6.15, 59.12], [1.98, 3.72, 57.41], [3.99, 4.96, 55.63], [1.98, 6.2, 54.48], [1.98, 6.21, 51.7], [3.99, 4.96, 50.55], [1.98, 3.74, 48.79], [1.98, 6.18, 47.02], [3.99, 4.94, 45.88], [3.99, 4.93, 43.1], [1.98, 6.18, 41.95], [1.97, 3.71, 40.18], [4.0, 4.97, 38.42], [1.99, 6.2, 37.35]], "relaxed_positions_A": [[2.03, 6.98, 6.86], [0.0, 2.1, 7.71], [0.01, 5.91, 8.3], [2.01, 1.3, 9.68], [2.01, 3.81, 10.77], [4.02, 0.3, 11.43], [4.02, 2.82, 12.53], [4.02, 5.44, 13.99], [2.01, 1.92, 14.46], [2.01, 4.35, 15.48], [4.02, 0.54, 16.74], [4.02, 2.98, 17.76], [0.0, 6.78, 18.24], [2.01, 2.07, 19.7], [2.01, 4.61, 20.78], [4.02, 1.1, 21.43], [4.02, 3.63, 22.52], [4.02, 6.25, 23.98], [2.01, 2.73, 24.45], [2.01, 5.16, 25.47], [4.02, 1.35, 26.73], [4.02, 3.79, 27.75], [2.01, 0.26, 28.23], [2.01, 2.88, 29.69], [2.11, 5.29, 31.08], [0.0, 1.84, 31.37], [3.98, 4.14, 32.68], [3.98, 8.06, 34.6], [2.23, 3.1, 34.96], [2.0, 6.22, 34.78], [0.01, 14.3, 6.86], [2.01, 9.43, 7.71], [2.02, 13.23, 8.3], [4.02, 8.63, 9.68], [0.0, 11.13, 10.77], [2.01, 7.62, 11.43], [2.01, 10.15, 12.53], [2.01, 12.77, 13.99], [4.02, 9.25, 14.46], [0.0, 11.68, 15.48], [2.01, 7.87, 16.74], [2.01, 10.3, 17.76], [2.01, 14.11, 18.24], [0.0, 9.4, 19.7], [4.02, 11.93, 20.78], [2.01, 8.43, 21.43], [2.01, 10.96, 22.52], [2.01, 13.58, 23.98], [4.02, 10.06, 24.45], [0.0, 12.49, 25.47], [2.01, 8.68, 26.73], [2.01, 11.11, 27.75], [0.0, 7.59, 28.23], [0.0, 10.21, 29.69], [3.99, 12.81, 30.63], [2.01, 9.27, 31.38], [1.93, 12.09, 32.42], [1.92, 14.65, 33.42], [3.89, 11.43, 34.62], [3.52, 13.92, 35.33], [1.96, 8.56, 60.38], [3.97, 9.82, 59.16], [3.97, 7.39, 57.45], [1.96, 8.62, 55.67], [3.97, 9.87, 54.52], [3.97, 9.87, 51.74], [1.96, 8.63, 50.59], [3.97, 7.41, 48.83], [3.97, 9.85, 47.06], [1.96, 8.6, 45.92], [1.96, 8.6, 43.14], [3.97, 9.84, 41.99], [3.97, 7.43, 40.23], [1.96, 8.67, 38.38], [3.96, 9.87, 37.19], [3.97, 12.23, 60.38], [1.96, 13.48, 59.16], [1.96, 11.05, 57.45], [3.97, 12.29, 55.67], [1.96, 13.53, 54.52], [1.96, 13.54, 51.74], [3.97, 12.29, 50.59], [1.96, 11.07, 48.83], [1.96, 13.51, 47.06], [3.97, 12.27, 45.92], [3.97, 12.26, 43.14], [1.96, 13.51, 41.99], [1.96, 11.07, 40.25], [3.96, 12.24, 38.55], [1.87, 13.51, 37.38], [1.96, 1.24, 60.38], [3.97, 2.49, 59.16], [3.97, 0.06, 57.45], [1.96, 1.3, 55.67], [3.97, 2.54, 54.52], [3.97, 2.55, 51.74], [1.96, 1.3, 50.59], [3.97, 0.08, 48.83], [3.97, 2.52, 47.06], [1.96, 1.28, 45.92], [1.96, 1.27, 43.14], [3.97, 2.52, 41.99], [3.96, 0.09, 40.21], [1.93, 1.35, 38.43], [3.99, 2.59, 37.18], [3.97, 4.9, 60.38], [1.96, 6.16, 59.16], [1.96, 3.72, 57.45], [3.97, 4.96, 55.67], [1.96, 6.2, 54.52], [1.96, 6.21, 51.74], [3.97, 4.97, 50.59], [1.96, 3.74, 48.83], [1.96, 6.19, 47.06], [3.97, 4.94, 45.92], [3.97, 4.93, 43.14], [1.96, 6.18, 41.99], [1.96, 3.72, 40.23], [3.99, 4.97, 38.46], [1.98, 6.22, 37.41]], "largest_force_eV_per_A": 0.019}, "notes_on_the_results": {"warnings": ["Alone, the slab of CaIn₂P₂ has states deep in its gap, as a face that isn't fully reconstructed does. Its bare levels, the dipole and the work may therefore be far from a real surface's, and so may the line-up where the crystals hardly bond.", "The joined cell has next to no gap in r²SCAN, so the offsets depend on how the states there are filled."]}, "run_times": ["structure search with the learned potential PET-MAD and D3 (120 atoms): 113 s on 16 vCPUs (AMD EPYC).", "r²SCAN+rVV10 potentials and edges of a bulk crystal in our DFT code, 2 runs (10 atoms): 6 to 14 s each on 16 vCPUs (AMD EPYC, Intel Xeon).", "HSE06 band edges of a bulk crystal in our DFT code, 2 runs (10 atoms): 13 to 19 s each on 16 vCPUs (AMD EPYC, Intel Xeon).", "r²SCAN+rVV10 relaxation of a slab in our DFT code, 3 runs (60 to 120 atoms): 63 to 609 s each on 16 vCPUs (Intel Xeon).", "r²SCAN+rVV10 single point of a slab in our DFT code, 3 runs (60 to 120 atoms): 65 to 291 s each on 16 vCPUs (Intel Xeon)."]}